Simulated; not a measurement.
{"material": "Fm-3m MgS(100) on I-4 ZnGa₂Te₄(100)", "family": "junctions of semiconductors and insulators", "design": {"substrate": "ZnGa2Te4", "film": "MgS", "fit": 1}, "method": "One abrupt interface between two stoichiometric slabs in vacuum, at 0 K, with the film strained to the substrate. Indices are on the axes of each space group's standard setting. Each crystal was relaxed beforehand in r²SCAN+rVV10 in VASP. The learned potential PET-MAD ranked its faces and endings, and with D3 chose the arrangement, and but for magnetic metals and some other magnets set the film's thinning and inner displacements and each slab's far face, which DFT holds as they are. r²SCAN+rVV10 in our DFT code (PAW, 480 eV, dipole correction) relaxed up to 6 Å on each side of the interface, and the same atoms of each slab alone, for up to three pairs of endings. The values are those of the pair with the highest work of separation less the cost of its two cuts, which is the potential's less what the bare slabs gain in DFT. Band edges are those of the unstrained bulk crystals in HSE06, plus any spin–orbit shift from r²SCAN in VASP, lined up by the atoms' potentials in each slab's middle, and followed to the interface along any field there.", "check_against_measurements": {"summary": "The valence offsets were compared with published measurements on 103 pairs, whatever face was measured, and the conduction offsets on 40, many of them derived from measured gaps. They were 0.91 and 0.93 eV off (root mean square). Half of the valence offsets were within 0.38 eV, but 19 missed by over 1 eV, and the worst by 3.9 eV. Sorted afterwards, those with a face that is said to be made neutral by a partly filled plane, or with a warning of a field, did no better than predicting no change, and those with a gap of over 6 eV were about 1.2 eV off. The work and the dipole are unchecked. About a fifth of the library was added after this comparison: most of its magnets, ordered alloys and semimetals, every crystal of over 24 atoms, and those with Pr, Nd or a noble gas.", "properties": {"valence offset": {"bar": "missed, with a mean error in a change of 0.92 eV, against a bar of 0.35 and 1.76 for predicting no change", "least_change_taken_as_resolved": "0.95 eV"}, "conduction offset": {"bar": "missed, with a mean error in a change of 0.70 eV, against a bar of 0.35 and 1.42 for predicting no change", "least_change_taken_as_resolved": "0.95 eV"}}}, "known_limit": "Our DFT code often warns that a k-mesh, which is shifted off Γ, lacks the crystal's symmetry. For 107 bulk crystals with that warning, the HSE06 gaps were within 0.1 eV of VASP's. Its effect on the slabs is untested.", "warnings": ["Nothing tests how far the two crystals would react in time, or whether this interface could be grown. Other faces, endings or oxygen contents can give very different values."], "caution": "Some of these results are doubtful; see the notes after them.", "substrate": {"formula": "ZnGa2Te4", "space_group": "I-4", "lattice_lengths_A": [5.977, 5.977, 11.822], "face": "(100)", "cells_in_the_ending": 1, "outer_planes_before_relaxing": "Te₂, ZnGa₂ at 1.6 Å, Te₄ at 3.1 Å (the cut goes through a plane of Te₄, and leaves it partly filled, with Te₂)", "on_the_relaxed_bare_face": "each element's outermost atom lies at a depth of 0.0 Å for Te, 1.5 Å for Ga and 2.0 Å for Zn", "hse06_gap_eV": 1.54, "r2scan_rvv10_gap_without_spin_orbit_coupling_eV": 1.39, "spin_orbit_coupling_included": true, "bare_ionisation_energy_eV": 5.7, "bare_electron_affinity_eV": 4.16}, "film": {"formula": "MgS", "space_group": "Fm-3m", "lattice_lengths_A": [5.18, 5.18, 5.18], "face": "(100)", "cells_in_the_ending": 1, "outer_planes_before_relaxing": "MgS, MgS at 2.6 Å", "on_the_relaxed_bare_face": "each element's outermost atom lies at a depth of 0.0 Å for S and 0.2 Å for Mg", "note": "The lattice lengths are the unstrained crystal's, and the bare levels the strained film's.", "hse06_gap_eV": 3.83, "r2scan_rvv10_gap_without_spin_orbit_coupling_eV": 3.46, "spin_orbit_coupling_included": false, "bare_ionisation_energy_eV": 5.91, "bare_electron_affinity_eV": 2.07}, "fit": "10 cells of MgS(100) on 2 of ZnGa₂Te₄(100), with [021] along [001], in 141.3 Å² and 252 atoms; the film is strained by +3.2% and +2.1% in the plane and −1.3% along its normal", "values": {"valence_offset_eV": -0.28, "conduction_offset_eV": 2.02, "work_of_separation_J_per_m2": 0.16, "shortest_distance_across_A": 3.33, "interface_dipole_eV": -0.07, "alignment": "straddling (type I), with the lower conduction edge in ZnGa₂Te₄ and the higher valence edge in ZnGa₂Te₄"}, "standard_errors": {}, "definitions": {"valence_offset_eV": "The film's valence edge less the substrate's.", "conduction_offset_eV": "The film's conduction edge less the substrate's.", "work_of_separation_J_per_m2": "The energy to part the interface into two relaxed slabs, with the film still strained.", "shortest_distance_across_A": "The shortest distance between an atom of the substrate and one of the film.", "interface_dipole_eV": "How far joining raises the film's levels against the substrate's, from where a common vacuum level puts them."}, "search": ["the learned potential PET-MAD, with D3's dispersion, relaxed 32 placings, and has a work of separation of 0.15 J/m² for this one", "ZnGa₂Te₄ ends, before relaxing and in one cell of its face, in Te₂, ZnGa₂ at 1.6 Å, Te₄ at 3.1 Å (the cut goes through a plane of Te₄, and leaves it partly filled, with Te₂)", "MgS ends, before relaxing and in one cell of its face, in MgS, MgS at 2.6 Å"], "other_endings": [], "bonding": "shortest distance across 3.33 Å (Mg–Te, the film's atom first); contacts within 1.17 times their covalent radii and 0.7 Å of both atoms' shortest: none", "structure": {"cell_A": [[0.0, 11.822, 0.0], [-11.955, 0.0, 0.0], [0.0, 0.0, 56.0]], "symbols": "Te Te Zn Ga Ga Te Te Te Te Zn Ga Ga Te Te Te Te Zn Ga Ga Te Te Te Te Zn Ga Ga Te Te Te Te Zn Ga Ga Te Te Te Te Zn Ga Ga Te Te Te Te Zn Ga Ga Te Te Te Te Zn Ga Ga Te Te Te Te Zn Ga Ga Te Te Te Te Zn Ga Ga Te Te Te Te Zn Ga Ga Te Te Te Te Zn Ga Ga Te Te Te Te Zn Ga Ga Te Te Te Te Zn Ga Ga Te Te Te Te Zn Ga Ga Te Te Te Te Zn Ga Ga Te Te Mg S Mg S Mg S Mg S Mg S Mg S Mg S Mg S Mg S Mg S Mg S Mg S Mg S Mg S Mg S Mg S Mg S Mg S Mg S Mg S Mg S Mg S Mg S Mg S Mg S Mg S Mg S Mg S Mg S Mg S Mg S Mg S Mg S Mg S Mg S Mg S Mg S Mg S Mg S Mg S Mg S Mg S Mg S Mg S Mg S Mg S Mg S Mg S Mg S Mg S Mg S Mg S Mg S Mg S Mg S Mg S Mg S Mg S Mg S Mg S Mg S Mg S Mg S Mg S Mg S Mg S Mg S Mg S Mg S Mg S", "substrate_atoms": 112, "positions_from_the_learned_potential_A": [[-1.44, 7.31, 6.5], [-4.54, 10.42, 6.59], [-2.61, 6.39, 8.53], [-3.36, 11.37, 8.59], [-0.04, 8.8, 8.01], [-4.56, 1.61, 9.6], [-1.4, 4.33, 9.62], [-1.49, 10.18, 9.85], [-4.48, 7.57, 9.86], [-11.95, 0.04, 11.24], [-11.95, 5.9, 11.23], [-2.97, 2.97, 11.24], [-1.58, 7.49, 12.63], [-4.38, 10.25, 12.64], [-4.58, 4.33, 12.81], [-1.41, 1.58, 12.83], [-2.99, 5.91, 14.22], [-2.99, 11.82, 14.22], [-0.0, 8.87, 14.22], [-4.57, 1.58, 15.62], [-1.39, 4.33, 15.63], [-1.6, 10.25, 15.8], [-4.4, 7.49, 15.82], [-0.0, 11.82, 17.21], [-0.0, 5.91, 17.21], [-2.99, 2.96, 17.21], [-1.58, 7.49, 18.6], [-4.38, 10.25, 18.62], [-4.58, 4.33, 18.79], [-1.41, 1.58, 18.81], [-2.99, 5.91, 20.2], [-2.99, 11.82, 20.2], [-0.0, 8.87, 20.2], [-4.57, 1.58, 21.59], [-1.39, 4.33, 21.61], [-1.6, 10.25, 21.78], [-4.4, 7.49, 21.8], [-0.0, 11.82, 23.19], [-0.0, 5.91, 23.19], [-2.99, 2.96, 23.19], [-1.58, 7.49, 24.58], [-4.38, 10.25, 24.6], [-4.58, 4.33, 24.77], [-1.41, 1.58, 24.79], [-3.01, 5.95, 26.16], [-2.99, 11.81, 26.18], [-0.01, 8.88, 26.16], [-4.44, 1.64, 27.61], [-1.49, 4.26, 27.51], [-1.6, 10.22, 27.79], [-4.41, 7.5, 27.85], [-6.38, 0.49, 28.85], [-5.61, 5.41, 28.84], [-2.86, 2.88, 29.41], [-4.32, 4.5, 30.82], [-1.53, 1.26, 30.89], [-7.42, 7.31, 6.5], [-10.52, 10.42, 6.59], [-8.59, 6.39, 8.53], [-9.34, 11.37, 8.59], [-6.01, 8.8, 8.01], [-10.54, 1.61, 9.6], [-7.38, 4.33, 9.62], [-7.47, 10.18, 9.85], [-10.46, 7.57, 9.86], [-5.97, 0.04, 11.24], [-5.97, 5.9, 11.23], [-8.95, 2.97, 11.24], [-7.56, 7.49, 12.63], [-10.36, 10.25, 12.64], [-10.56, 4.33, 12.81], [-7.39, 1.58, 12.83], [-8.97, 5.91, 14.22], [-8.97, 11.82, 14.22], [-5.98, 8.87, 14.22], [-10.55, 1.58, 15.62], [-7.37, 4.33, 15.63], [-7.57, 10.25, 15.8], [-10.37, 7.49, 15.82], [-5.98, 11.82, 17.21], [-5.98, 5.91, 17.21], [-8.97, 2.96, 17.21], [-7.56, 7.49, 18.6], [-10.36, 10.25, 18.62], [-10.56, 4.33, 18.79], [-7.39, 1.58, 18.81], [-8.97, 5.91, 20.2], [-8.97, 11.82, 20.2], [-5.98, 8.87, 20.2], [-10.55, 1.58, 21.59], [-7.37, 4.33, 21.61], [-7.57, 10.25, 21.78], [-10.37, 7.49, 21.8], [-5.98, 11.82, 23.19], [-5.98, 5.91, 23.19], [-8.97, 2.96, 23.19], [-7.56, 7.49, 24.58], [-10.36, 10.25, 24.6], [-10.56, 4.33, 24.77], [-7.39, 1.58, 24.79], [-8.98, 5.96, 26.16], [-8.96, 11.8, 26.17], [-5.98, 8.87, 26.18], [-10.51, 1.65, 27.48], [-7.51, 4.28, 27.57], [-7.57, 10.24, 27.79], [-10.37, 7.57, 27.81], [-0.31, 0.4, 28.87], [-11.62, 5.52, 28.75], [-9.03, 2.89, 29.33], [-10.5, 4.52, 30.76], [-7.61, 1.43, 30.84], [-9.2, 0.57, 49.32], [-6.81, 1.75, 49.5], [-6.81, 1.75, 46.91], [-8.01, 4.12, 46.84], [-4.42, 2.94, 44.31], [-6.81, 1.76, 44.31], [-6.81, 1.76, 41.76], [-5.62, 11.21, 41.76], [-4.42, 2.94, 39.2], [-6.81, 1.76, 39.2], [-6.81, 1.75, 36.64], [-4.41, 2.95, 36.68], [-4.45, 2.93, 34.19], [-6.79, 1.76, 34.15], [-0.83, 1.76, 49.32], [-10.4, 2.93, 49.5], [-10.4, 2.94, 46.91], [-11.59, 5.3, 46.84], [-8.01, 4.12, 44.31], [-10.4, 2.94, 44.31], [-10.4, 2.94, 41.76], [-9.2, 0.57, 41.76], [-8.01, 4.12, 39.2], [-10.4, 2.94, 39.2], [-10.41, 2.92, 36.6], [-8.02, 4.12, 36.69], [-8.0, 4.13, 34.22], [-10.36, 2.92, 34.04], [-4.42, 2.94, 49.32], [-2.03, 4.12, 49.5], [-2.03, 4.12, 46.91], [-3.22, 6.48, 46.84], [-11.59, 5.3, 44.31], [-2.03, 4.12, 44.31], [-2.03, 4.12, 41.76], [-0.83, 1.76, 41.76], [-11.59, 5.3, 39.2], [-2.03, 4.12, 39.2], [-2.03, 4.11, 36.59], [-11.6, 5.3, 36.66], [-11.6, 5.31, 34.16], [-2.05, 4.13, 34.01], [-10.4, 8.85, 49.32], [-8.01, 10.03, 49.5], [-8.01, 10.03, 46.91], [-9.2, 0.57, 46.84], [-5.62, 11.21, 44.31], [-8.01, 10.03, 44.31], [-8.01, 10.03, 41.76], [-6.81, 7.67, 41.76], [-5.62, 11.21, 39.2], [-8.01, 10.03, 39.2], [-8.01, 10.04, 36.6], [-5.62, 11.2, 36.69], [-5.61, 11.21, 34.22], [-7.99, 10.03, 34.02], [-2.03, 10.03, 49.32], [-11.59, 11.21, 49.5], [-11.6, 11.21, 46.91], [-0.83, 1.75, 46.84], [-9.2, 0.57, 44.31], [-11.59, 11.21, 44.31], [-11.59, 11.21, 41.76], [-10.4, 8.85, 41.76], [-9.2, 0.57, 39.2], [-11.59, 11.21, 39.2], [-11.6, 11.23, 36.58], [-9.21, 0.56, 36.66], [-9.19, 0.56, 34.15], [-11.59, 11.19, 33.99], [-5.62, 11.21, 49.32], [-3.22, 0.57, 49.5], [-3.23, 0.57, 46.91], [-4.42, 2.93, 46.84], [-0.83, 1.76, 44.31], [-3.22, 0.57, 44.31], [-3.22, 0.57, 41.76], [-2.03, 10.03, 41.76], [-0.83, 1.76, 39.2], [-3.22, 0.57, 39.2], [-3.22, 0.58, 36.6], [-0.83, 1.75, 36.62], [-0.84, 1.76, 34.04], [-3.27, 0.56, 34.07], [-11.59, 5.3, 49.32], [-9.2, 6.48, 49.5], [-9.21, 6.48, 46.91], [-10.4, 8.85, 46.84], [-6.81, 7.67, 44.31], [-9.2, 6.48, 44.31], [-9.2, 6.48, 41.76], [-8.01, 4.12, 41.76], [-6.81, 7.67, 39.2], [-9.2, 6.48, 39.2], [-9.21, 6.49, 36.6], [-6.81, 7.67, 36.68], [-6.82, 7.68, 34.21], [-9.2, 6.5, 34.04], [-3.23, 6.48, 49.32], [-0.83, 7.66, 49.5], [-0.84, 7.67, 46.91], [-2.03, 10.03, 46.84], [-10.4, 8.85, 44.31], [-0.83, 7.67, 44.31], [-0.83, 7.67, 41.76], [-11.59, 5.3, 41.76], [-10.4, 8.85, 39.2], [-0.83, 7.67, 39.2], [-0.83, 7.66, 36.59], [-10.4, 8.85, 36.67], [-10.41, 8.85, 34.19], [-0.83, 7.66, 33.99], [-6.81, 7.67, 49.32], [-4.42, 8.84, 49.5], [-4.42, 8.85, 46.91], [-5.61, 11.21, 46.84], [-2.03, 10.03, 44.31], [-4.42, 8.85, 44.31], [-4.42, 8.85, 41.76], [-3.22, 6.48, 41.76], [-2.03, 10.03, 39.2], [-4.42, 8.85, 39.2], [-4.42, 8.84, 36.6], [-2.02, 10.02, 36.66], [-2.04, 10.04, 34.18], [-4.42, 8.84, 34.01], [-8.01, 4.12, 49.32], [-5.62, 5.3, 49.5], [-5.62, 5.3, 46.91], [-6.81, 7.66, 46.84], [-3.22, 6.48, 44.31], [-5.62, 5.3, 44.31], [-5.62, 5.3, 41.76], [-4.42, 2.94, 41.76], [-3.22, 6.48, 39.2], [-5.62, 5.3, 39.2], [-5.62, 5.31, 36.62], [-3.22, 6.48, 36.66], [-3.22, 6.5, 34.18], [-5.65, 5.32, 34.07]], "relaxed_positions_A": [[-1.44, 7.31, 6.5], [-4.54, 10.42, 6.59], [-2.61, 6.39, 8.53], [-3.36, 11.37, 8.59], [-0.04, 8.8, 8.01], [-4.56, 1.61, 9.6], [-1.4, 4.33, 9.62], [-1.49, 10.18, 9.85], [-4.48, 7.57, 9.86], [-11.95, 0.04, 11.24], [-11.95, 5.9, 11.23], [-2.97, 2.97, 11.24], [-1.58, 7.49, 12.63], [-4.38, 10.25, 12.64], [-4.58, 4.33, 12.81], [-1.41, 1.58, 12.83], [-2.99, 5.91, 14.22], [-2.99, 11.82, 14.22], [0.0, 8.87, 14.22], [-4.57, 1.58, 15.62], [-1.39, 4.33, 15.63], [-1.6, 10.25, 15.8], [-4.4, 7.49, 15.82], [0.0, 11.82, 17.21], [0.0, 5.91, 17.21], [-2.99, 2.96, 17.21], [-1.58, 7.49, 18.6], [-4.38, 10.25, 18.62], [-4.58, 4.33, 18.79], [-1.41, 1.58, 18.81], [-2.99, 5.91, 20.2], [-2.99, 11.82, 20.2], [0.0, 8.87, 20.2], [-4.57, 1.58, 21.59], [-1.39, 4.33, 21.61], [-1.6, 10.25, 21.78], [-4.4, 7.49, 21.8], [0.0, 11.82, 23.19], [0.0, 5.91, 23.19], [-2.99, 2.96, 23.19], [-1.58, 7.49, 24.58], [-4.38, 10.25, 24.6], [-4.58, 4.33, 24.77], [-1.41, 1.58, 24.79], [-3.01, 5.95, 26.17], [-3.0, 11.81, 26.19], [-0.01, 8.89, 26.17], [-4.44, 1.66, 27.59], [-1.49, 4.27, 27.52], [-1.59, 10.23, 27.78], [-4.43, 7.49, 27.85], [-6.37, 0.51, 28.85], [-5.6, 5.38, 28.84], [-2.85, 2.88, 29.42], [-4.31, 4.51, 30.83], [-1.56, 1.24, 30.89], [-7.42, 7.31, 6.5], [-10.52, 10.42, 6.59], [-8.59, 6.39, 8.53], [-9.34, 11.37, 8.59], [-6.01, 8.8, 8.01], [-10.54, 1.61, 9.6], [-7.38, 4.33, 9.62], [-7.47, 10.18, 9.85], [-10.46, 7.57, 9.86], [-5.97, 0.04, 11.24], [-5.97, 5.9, 11.23], [-8.95, 2.97, 11.24], [-7.56, 7.49, 12.63], [-10.36, 10.25, 12.64], [-10.56, 4.33, 12.81], [-7.39, 1.58, 12.83], [-8.97, 5.91, 14.22], [-8.97, 11.82, 14.22], [-5.98, 8.87, 14.22], [-10.55, 1.58, 15.62], [-7.37, 4.33, 15.63], [-7.57, 10.25, 15.8], [-10.37, 7.49, 15.82], [-5.98, 11.82, 17.21], [-5.98, 5.91, 17.21], [-8.97, 2.96, 17.21], [-7.56, 7.49, 18.6], [-10.36, 10.25, 18.62], [-10.56, 4.33, 18.79], [-7.39, 1.58, 18.81], [-8.97, 5.91, 20.2], [-8.97, 11.82, 20.2], [-5.98, 8.87, 20.2], [-10.55, 1.58, 21.59], [-7.37, 4.33, 21.61], [-7.57, 10.25, 21.78], [-10.37, 7.49, 21.8], [-5.98, 11.82, 23.19], [-5.98, 5.91, 23.19], [-8.97, 2.96, 23.19], [-7.56, 7.49, 24.58], [-10.36, 10.25, 24.6], [-10.56, 4.33, 24.77], [-7.39, 1.58, 24.79], [-8.98, 5.97, 26.17], [-8.96, 11.8, 26.18], [-5.98, 8.86, 26.18], [-10.5, 1.65, 27.47], [-7.52, 4.29, 27.58], [-7.55, 10.24, 27.79], [-10.38, 7.56, 27.81], [-0.3, 0.42, 28.88], [-11.6, 5.49, 28.76], [-9.03, 2.88, 29.34], [-10.5, 4.49, 30.77], [-7.6, 1.43, 30.83], [-9.21, 0.58, 49.34], [-6.81, 1.75, 49.51], [-6.82, 1.76, 46.93], [-8.01, 4.12, 46.86], [-4.42, 2.94, 44.33], [-6.81, 1.76, 44.33], [-6.81, 1.76, 41.77], [-5.62, 11.22, 41.77], [-4.42, 2.94, 39.22], [-6.81, 1.76, 39.22], [-6.81, 1.76, 36.66], [-4.41, 2.95, 36.68], [-4.44, 2.93, 34.21], [-6.79, 1.76, 34.14], [-0.84, 1.76, 49.34], [-10.4, 2.94, 49.51], [-10.4, 2.94, 46.93], [-11.6, 5.3, 46.86], [-8.01, 4.12, 44.33], [-10.4, 2.94, 44.33], [-10.4, 2.94, 41.77], [-9.21, 0.58, 41.77], [-8.01, 4.12, 39.22], [-10.4, 2.94, 39.22], [-10.4, 2.93, 36.62], [-8.02, 4.13, 36.69], [-8.0, 4.13, 34.22], [-10.36, 2.93, 34.02], [-4.42, 2.94, 49.34], [-2.03, 4.12, 49.51], [-2.04, 4.12, 46.93], [-3.23, 6.48, 46.86], [-11.6, 5.3, 44.33], [-2.03, 4.12, 44.33], [-2.03, 4.12, 41.77], [-0.84, 1.76, 41.77], [-11.6, 5.3, 39.22], [-2.03, 4.12, 39.22], [-2.03, 4.11, 36.61], [-11.6, 5.3, 36.66], [-11.6, 5.31, 34.18], [-2.05, 4.13, 33.99], [-10.4, 8.85, 49.34], [-8.01, 10.03, 49.51], [-8.01, 10.03, 46.93], [-9.2, 0.57, 46.86], [-5.62, 11.22, 44.33], [-8.01, 10.03, 44.33], [-8.01, 10.03, 41.77], [-6.81, 7.67, 41.77], [-5.62, 11.22, 39.22], [-8.01, 10.03, 39.22], [-8.01, 10.04, 36.62], [-5.62, 11.2, 36.69], [-5.61, 11.21, 34.23], [-8.0, 10.04, 34.01], [-2.03, 10.03, 49.34], [-11.6, 11.21, 49.51], [-11.6, 11.22, 46.93], [-0.84, 1.75, 46.86], [-9.21, 0.58, 44.33], [-11.6, 11.22, 44.33], [-11.6, 11.22, 41.77], [-10.4, 8.85, 41.77], [-9.21, 0.58, 39.22], [-11.6, 11.22, 39.22], [-11.6, 11.22, 36.6], [-9.21, 0.56, 36.67], [-9.2, 0.56, 34.17], [-11.6, 11.2, 33.98], [-5.62, 11.22, 49.34], [-3.23, 0.57, 49.51], [-3.23, 0.57, 46.93], [-4.42, 2.94, 46.86], [-0.84, 1.76, 44.33], [-3.23, 0.58, 44.33], [-3.23, 0.58, 41.77], [-2.03, 10.03, 41.77], [-0.84, 1.76, 39.22], [-3.23, 0.58, 39.22], [-3.22, 0.58, 36.62], [-0.83, 1.76, 36.63], [-0.83, 1.77, 34.1], [-3.26, 0.56, 34.06], [-11.6, 5.3, 49.34], [-9.21, 6.48, 49.51], [-9.21, 6.49, 46.93], [-10.4, 8.85, 46.86], [-6.81, 7.67, 44.33], [-9.21, 6.49, 44.33], [-9.21, 6.49, 41.77], [-8.01, 4.12, 41.77], [-6.81, 7.67, 39.22], [-9.21, 6.49, 39.22], [-9.21, 6.49, 36.62], [-6.82, 7.68, 36.68], [-6.82, 7.68, 34.21], [-9.21, 6.5, 34.03], [-3.23, 6.49, 49.34], [-0.84, 7.67, 49.51], [-0.84, 7.67, 46.93], [-2.03, 10.03, 46.86], [-10.4, 8.85, 44.33], [-0.84, 7.67, 44.33], [-0.84, 7.67, 41.77], [-11.6, 5.3, 41.77], [-10.4, 8.85, 39.22], [-0.84, 7.67, 39.22], [-0.84, 7.67, 36.61], [-10.4, 8.85, 36.67], [-10.4, 8.85, 34.19], [-0.84, 7.66, 33.99], [-6.81, 7.67, 49.34], [-4.42, 8.85, 49.51], [-4.43, 8.85, 46.93], [-5.62, 11.21, 46.86], [-2.03, 10.03, 44.33], [-4.42, 8.85, 44.33], [-4.42, 8.85, 41.77], [-3.23, 6.49, 41.77], [-2.03, 10.03, 39.22], [-4.42, 8.85, 39.22], [-4.42, 8.85, 36.62], [-2.03, 10.03, 36.67], [-2.04, 10.04, 34.19], [-4.42, 8.85, 34.0], [-8.01, 4.12, 49.34], [-5.62, 5.3, 49.51], [-5.62, 5.3, 46.93], [-6.81, 7.67, 46.86], [-3.23, 6.49, 44.33], [-5.62, 5.3, 44.33], [-5.62, 5.3, 41.77], [-4.42, 2.94, 41.77], [-3.23, 6.49, 39.22], [-5.62, 5.3, 39.22], [-5.62, 5.31, 36.63], [-3.22, 6.49, 36.67], [-3.22, 6.5, 34.19], [-5.65, 5.32, 34.06]], "largest_force_eV_per_A": 0.045}, "notes_on_the_results": {"warnings": ["ZnGa₂Te₄'s bare levels, and so the dipole, are those of its partly filled plane, and may be far from a real surface's. So may the line-up, where the crystals hardly bond."]}, "run_times": ["structure search with the learned potential PET-MAD and D3 (252 atoms): 327 s on 16 vCPUs (Intel Xeon).", "r²SCAN+rVV10 potentials and edges of a bulk crystal in our DFT code, 2 runs (2 to 7 atoms): 3 to 7 s each on 16 vCPUs (AMD EPYC).", "HSE06 band edges of a bulk crystal in our DFT code, 2 runs (2 to 7 atoms): 4 to 13 s each on 16 vCPUs (AMD EPYC).", "r²SCAN+rVV10 relaxation of a slab in our DFT code, 3 runs (112 to 252 atoms): 53 to 797 s each on 16 vCPUs (AMD EPYC, Intel Xeon).", "r²SCAN+rVV10 single point of a slab in our DFT code, 3 runs (112 to 252 atoms): 43 to 772 s each on 16 vCPUs (Intel Xeon)."]}